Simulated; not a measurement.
{"material": "R-3m KBiS₂(11-20) on P6₃mc CdBr₂(0001) [4H polytype]", "family": "junctions of semiconductors and insulators", "design": {"substrate": "CdBr2", "film": "KBiS2", "fit": 1}, "method": "One abrupt interface between two stoichiometric slabs in vacuum, at 0 K, with the film strained to the substrate. Indices are on the axes of each space group's standard setting. Each crystal was relaxed beforehand in r²SCAN+rVV10 in VASP. The learned potential PET-MAD ranked its faces and endings, and with D3 chose the arrangement, and but for magnetic metals and some other magnets set the film's thinning and inner displacements and each slab's far face, which DFT holds as they are. r²SCAN+rVV10 in our DFT code (PAW, 480 eV, dipole correction) relaxed up to 6 Å on each side of the interface, and the same atoms of each slab alone, for up to three pairs of endings. The values are those of the pair with the highest work of separation less the cost of its two cuts, which is the potential's less what the bare slabs gain in DFT. Band edges are those of the unstrained bulk crystals in HSE06, plus any spin–orbit shift, lined up by the atoms' potentials in each slab's middle, and followed to the interface along any field there. The spin–orbit shifts of KBiS₂ are HSE06's own, on that build. They're how far the whole zone's edges move, against the mean potential, when the coupling is turned on. The spin–orbit shifts of CdBr₂ are from r²SCAN in VASP.", "check_against_measurements": {"summary": "The valence offsets were compared with published measurements on 103 pairs, whatever face was measured, and the conduction offsets on 40, many of them derived from measured gaps. They were 0.91 and 0.93 eV off (root mean square). Half of the valence offsets were within 0.38 eV, but 19 missed by over 1 eV, and the worst by 3.9 eV. Sorted afterwards, those with a face that is said to be made neutral by a partly filled plane, or with a warning of a field, did no better than predicting no change, and those with a gap of over 6 eV were about 1.2 eV off. The work and the dipole are unchecked. About a fifth of the library was added after this comparison: most of its magnets, ordered alloys and semimetals, every crystal of over 24 atoms, and those with Pr, Nd or a noble gas.", "properties": {"valence offset": {"bar": "missed, with a mean error in a change of 0.92 eV, against a bar of 0.35 and 1.76 for predicting no change", "least_change_taken_as_resolved": "0.95 eV"}, "conduction offset": {"bar": "missed, with a mean error in a change of 0.70 eV, against a bar of 0.35 and 1.42 for predicting no change", "least_change_taken_as_resolved": "0.95 eV"}}}, "known_limit": "Our DFT code often warns that a k-mesh, which is shifted off Γ, lacks the crystal's symmetry. For 107 bulk crystals with that warning, the HSE06 gaps were within 0.1 eV of VASP's. Its effect on the slabs is untested.", "warnings": ["Nothing tests how far the two crystals would react in time, or whether this interface could be grown. Other faces, endings or oxygen contents can give very different values."], "caution": "Some of these results are doubtful; see the notes after them.", "substrate": {"formula": "CdBr2", "space_group": "P6_3mc", "lattice_lengths_A": [3.99, 3.99, 12.612], "face": "(0001)", "cells_in_the_ending": 1, "outer_planes_before_relaxing": "Br, Cd at 1.6 Å", "on_the_relaxed_bare_face": "each element's outermost atom lies at a depth of 0.0 Å for Br and 1.6 Å for Cd", "hse06_gap_eV": 3.89, "r2scan_rvv10_gap_without_spin_orbit_coupling_eV": 3.42, "spin_orbit_coupling_included": true, "bare_ionisation_energy_eV": 7.82, "bare_electron_affinity_eV": 3.94}, "film": {"formula": "KBiS2", "space_group": "R-3m", "lattice_lengths_A": [4.108, 4.108, 22.064], "face": "(11-20)", "cells_in_the_ending": 1, "outer_planes_before_relaxing": "KBiS₂, KBiS₂ at 2.1 Å", "on_the_relaxed_bare_face": "each element's outermost atom lies at a depth of 0.0 Å for K, 0.3 Å for S and 0.4 Å for Bi", "note": "The lattice lengths are the unstrained crystal's, and the bare levels the strained film's.", "hse06_gap_eV": 1.55, "r2scan_rvv10_gap_without_spin_orbit_coupling_eV": 1.78, "spin_orbit_coupling_included": true, "bare_ionisation_energy_eV": 5.29, "bare_electron_affinity_eV": 3.75}, "fit": "2 cells of KBiS₂(11-20) on 8 of CdBr₂(0001), with [1-10-1] along [11-20], in 110.3 Å² and 168 atoms; the film is strained by +4.7% and +0.7% in the plane and −1.9% along its normal", "values": {"valence_offset_eV": 2.54, "conduction_offset_eV": 0.2, "work_of_separation_J_per_m2": 0.2, "shortest_distance_across_A": 3.39, "interface_dipole_eV": 0.01, "alignment": "staggered (type II), with the lower conduction edge in CdBr₂ and the higher valence edge in KBiS₂"}, "standard_errors": {}, "definitions": {"valence_offset_eV": "The film's valence edge less the substrate's.", "conduction_offset_eV": "The film's conduction edge less the substrate's.", "work_of_separation_J_per_m2": "The energy to part the interface into two relaxed slabs, with the film still strained.", "shortest_distance_across_A": "The shortest distance between an atom of the substrate and one of the film.", "interface_dipole_eV": "How far joining raises the film's levels against the substrate's, from where a common vacuum level puts them."}, "search": ["the learned potential PET-MAD, with D3's dispersion, relaxed 32 placings, and has a work of separation of 0.29 J/m² for this one", "CdBr₂ ends, before relaxing and in one cell of its face, in Br, Cd at 1.6 Å", "KBiS₂ ends, before relaxing and in one cell of its face, in KBiS₂, KBiS₂ at 2.1 Å", "this CdBr₂ is the 4H polytype, with four planes of anions to a repeat"], "other_endings": [], "bonding": "shortest distance across 3.39 Å (K–Br, the film's atom first); contacts within 1.17 times their covalent radii and 0.7 Å of both atoms' shortest: K–Br 2.7 per nm² at 3.39–3.76 Å", "structure": {"cell_A": [[-7.98, 0.0, 0.0], [3.99, -13.822, 0.0], [0.0, 0.0, 56.0]], "symbols": "Br Cd Br Br Cd Br Br Cd Br Br Cd Br Br Cd Br Br Cd Br Br Cd Br Br Cd Br Br Cd Br Br Cd Br Br Cd Br Br Cd Br Br Cd Br Br Cd Br Br Cd Br Br Cd Br Br Cd Br Br Cd Br Br Cd Br Br Cd Br Br Cd Br Br Cd Br Br Cd Br Br Cd Br Br Cd Br Br Cd Br Br Cd Br Br Cd Br Br Cd Br Br Cd Br Br Cd Br Br Cd Br K Bi S S K Bi S S K Bi S S K Bi S S K Bi S S K Bi S S K Bi S S K Bi S S K Bi S S K Bi S S K Bi S S K Bi S S K Bi S S K Bi S S K Bi S S K Bi S S K Bi S S K Bi S S", "substrate_atoms": 96, "positions_from_the_learned_potential_A": [[-1.99, -8.07, 7.22], [0.0, -9.22, 8.78], [-2.0, -10.37, 10.34], [0.0, -9.21, 13.48], [-2.0, -8.06, 15.06], [-2.0, -10.37, 16.63], [-2.0, -8.06, 19.79], [0.0, -9.21, 21.36], [-2.0, -10.37, 22.93], [-0.04, -9.23, 26.01], [-1.97, -8.05, 27.59], [-1.99, -10.37, 29.21], [-3.99, -4.61, 7.22], [-1.99, -5.76, 8.78], [-3.99, -6.91, 10.34], [-2.0, -5.76, 13.48], [-3.99, -4.61, 15.06], [-3.99, -6.91, 16.63], [-3.99, -4.61, 19.79], [-2.0, -5.76, 21.36], [-3.99, -6.91, 22.93], [-1.99, -5.74, 26.07], [-4.01, -4.59, 27.52], [-4.0, -6.91, 29.15], [-5.98, -1.16, 7.22], [-3.99, -2.31, 8.78], [-5.98, -3.46, 10.34], [-3.99, -2.3, 13.48], [-5.98, -1.15, 15.06], [-5.98, -3.46, 16.63], [-5.98, -1.15, 19.79], [-3.99, -2.3, 21.36], [-5.98, -3.46, 22.93], [-3.96, -2.27, 26.04], [-5.99, -1.15, 27.56], [-5.94, -3.45, 29.13], [2.0, -8.07, 7.22], [-3.99, -9.22, 8.78], [2.0, -10.37, 10.34], [-3.99, -9.21, 13.48], [2.0, -8.06, 15.06], [2.0, -10.37, 16.63], [2.0, -8.06, 19.79], [-3.99, -9.21, 21.36], [2.0, -10.37, 22.93], [-3.97, -9.22, 26.08], [1.96, -8.08, 27.52], [1.94, -10.35, 29.13], [0.0, -4.61, 7.22], [-5.98, -5.76, 8.78], [0.0, -6.91, 10.34], [-5.98, -5.76, 13.48], [0.0, -4.61, 15.06], [0.0, -6.91, 16.63], [0.0, -4.61, 19.79], [-5.98, -5.76, 21.36], [0.0, -6.91, 22.93], [-5.99, -5.76, 26.02], [0.02, -4.61, 27.62], [0.04, -6.92, 29.13], [-1.99, -1.16, 7.22], [0.0, -2.31, 8.78], [-2.0, -3.46, 10.34], [0.0, -2.3, 13.48], [-2.0, -1.15, 15.06], [-2.0, -3.46, 16.63], [-2.0, -1.15, 19.79], [0.0, -2.3, 21.36], [-2.0, -3.46, 22.93], [-0.03, -2.31, 26.1], [-2.01, -1.15, 27.65], [-2.0, -3.47, 29.23], [0.0, -11.52, 7.22], [2.0, -12.67, 8.78], [-3.99, -0.0, 10.34], [2.0, -12.67, 13.48], [0.0, -11.52, 15.06], [-3.99, 0.0, 16.63], [0.0, -11.52, 19.79], [2.0, -12.67, 21.36], [-3.99, 0.0, 22.93], [2.01, -12.7, 26.09], [-0.02, -11.52, 27.53], [-0.06, -13.8, 29.14], [-3.99, -11.52, 7.22], [-1.99, -12.67, 8.78], [0.0, -0.0, 10.34], [-2.0, -12.67, 13.48], [-3.99, -11.52, 15.06], [0.0, 0.0, 16.63], [-3.99, -11.52, 19.79], [-2.0, -12.67, 21.36], [0.0, 0.0, 22.93], [-2.05, -12.65, 26.06], [-4.02, -11.51, 27.65], [-7.97, -0.02, 29.24], [-1.91, -12.4, 48.78], [1.11, -8.97, 48.39], [-4.73, -10.75, 48.53], [-1.09, -7.13, 48.53], [-2.9, -8.94, 46.63], [2.07, -12.42, 46.82], [-5.68, -7.38, 46.71], [-0.12, -10.52, 46.71], [-1.91, -12.4, 44.61], [1.1, -8.95, 44.43], [-4.69, -10.73, 44.46], [-1.12, -7.14, 44.47], [-2.9, -8.94, 42.55], [2.08, -12.4, 42.55], [-5.68, -7.31, 42.55], [-0.13, -10.56, 42.55], [-1.91, -12.39, 40.54], [1.09, -8.94, 40.54], [-4.69, -10.77, 40.54], [-1.12, -7.11, 40.54], [-2.9, -8.94, 38.52], [2.08, -12.4, 38.52], [-5.68, -7.31, 38.52], [-0.13, -10.56, 38.52], [-1.88, -12.37, 36.37], [1.07, -8.91, 36.59], [-4.67, -10.74, 36.62], [-1.12, -7.17, 36.64], [-2.91, -8.94, 34.43], [2.19, -12.26, 34.26], [-5.7, -7.35, 34.38], [-0.09, -10.47, 34.32], [-1.9, -12.44, 31.99], [0.97, -8.78, 32.66], [-4.61, -10.78, 32.56], [-1.09, -7.11, 32.65], [-3.91, -5.49, 48.78], [-0.88, -2.06, 48.39], [-6.73, -3.84, 48.53], [-3.08, -0.22, 48.53], [-4.89, -2.03, 46.63], [0.08, -5.51, 46.82], [-7.68, -0.47, 46.71], [-2.11, -3.61, 46.71], [-3.91, -5.49, 44.61], [-0.9, -2.04, 44.43], [-6.68, -3.82, 44.46], [-3.12, -0.23, 44.47], [-4.9, -2.02, 42.55], [0.09, -5.49, 42.55], [-7.68, -0.4, 42.55], [-2.12, -3.65, 42.55], [-3.9, -5.48, 40.54], [-0.91, -2.03, 40.54], [-6.68, -3.86, 40.54], [-3.12, -0.2, 40.54], [-4.9, -2.02, 38.52], [0.09, -5.49, 38.52], [-7.68, -0.4, 38.52], [-2.12, -3.65, 38.52], [-3.87, -5.48, 36.39], [-0.94, -1.98, 36.6], [-6.66, -3.84, 36.62], [-3.11, -0.26, 36.64], [-4.89, -2.01, 34.44], [0.18, -5.35, 34.32], [-7.67, -0.44, 34.39], [-2.08, -3.55, 34.35], [-3.83, -5.37, 32.08], [-0.96, -1.91, 32.66], [-6.64, -3.87, 32.6], [-3.02, -0.22, 32.61]], "relaxed_positions_A": [[-1.99, -8.07, 7.22], [0.0, -9.22, 8.78], [-2.0, -10.37, 10.34], [0.0, -9.21, 13.48], [-2.0, -8.06, 15.06], [-2.0, -10.37, 16.63], [-2.0, -8.06, 19.79], [0.0, -9.21, 21.36], [-2.0, -10.37, 22.93], [-0.05, -9.21, 26.03], [-1.97, -8.04, 27.66], [-1.99, -10.35, 29.25], [-3.99, -4.61, 7.22], [-1.99, -5.76, 8.78], [-3.99, -6.91, 10.34], [-2.0, -5.76, 13.48], [-3.99, -4.61, 15.06], [-3.99, -6.91, 16.63], [-3.99, -4.61, 19.79], [-2.0, -5.76, 21.36], [-3.99, -6.91, 22.93], [-1.99, -5.74, 26.09], [-4.0, -4.58, 27.58], [-4.0, -6.9, 29.19], [-5.98, -1.16, 7.22], [-3.99, -2.31, 8.78], [-5.98, -3.46, 10.34], [-3.99, -2.3, 13.48], [-5.98, -1.15, 15.06], [-5.98, -3.46, 16.63], [-5.98, -1.15, 19.79], [-3.99, -2.3, 21.36], [-5.98, -3.46, 22.93], [-3.96, -2.27, 26.05], [-5.99, -1.14, 27.6], [-5.95, -3.44, 29.15], [2.0, -8.07, 7.22], [-3.99, -9.22, 8.78], [2.0, -10.37, 10.34], [-3.99, -9.21, 13.48], [2.0, -8.06, 15.06], [2.0, -10.37, 16.63], [2.0, -8.06, 19.79], [-3.99, -9.21, 21.36], [2.0, -10.37, 22.93], [-3.97, -9.21, 26.11], [1.96, -8.07, 27.57], [1.94, -10.35, 29.17], [0.0, -4.61, 7.22], [-5.98, -5.76, 8.78], [0.0, -6.91, 10.34], [-5.98, -5.76, 13.48], [0.0, -4.61, 15.06], [0.0, -6.91, 16.63], [0.0, -4.61, 19.79], [-5.98, -5.76, 21.36], [0.0, -6.91, 22.93], [-5.98, -5.75, 26.03], [0.02, -4.6, 27.66], [0.04, -6.9, 29.17], [-1.99, -1.16, 7.22], [0.0, -2.31, 8.78], [-2.0, -3.46, 10.34], [0.0, -2.3, 13.48], [-2.0, -1.15, 15.06], [-2.0, -3.46, 16.63], [-2.0, -1.15, 19.79], [0.0, -2.3, 21.36], [-2.0, -3.46, 22.93], [-0.03, -2.3, 26.1], [-2.01, -1.14, 27.69], [-2.01, -3.47, 29.24], [0.0, -11.52, 7.22], [2.0, -12.67, 8.78], [-3.99, -0.0, 10.34], [2.0, -12.67, 13.48], [0.0, -11.52, 15.06], [-3.99, 0.0, 16.63], [0.0, -11.52, 19.79], [2.0, -12.67, 21.36], [-3.99, 0.0, 22.93], [2.01, -12.68, 26.1], [-0.02, -11.51, 27.59], [-0.06, -13.79, 29.17], [-3.99, -11.52, 7.22], [-1.99, -12.67, 8.78], [0.0, -0.0, 10.34], [-2.0, -12.67, 13.48], [-3.99, -11.52, 15.06], [0.0, 0.0, 16.63], [-3.99, -11.52, 19.79], [-2.0, -12.67, 21.36], [0.0, 0.0, 22.93], [-2.06, -12.64, 26.08], [-4.01, -11.5, 27.71], [-7.98, -0.0, 29.27], [-1.9, -12.42, 48.73], [1.12, -8.99, 48.34], [-4.72, -10.77, 48.48], [-1.07, -7.15, 48.49], [-2.88, -8.96, 46.58], [2.08, -12.44, 46.77], [-5.67, -7.39, 46.67], [-0.11, -10.54, 46.66], [-1.9, -12.41, 44.57], [1.11, -8.97, 44.39], [-4.67, -10.75, 44.42], [-1.11, -7.16, 44.43], [-2.89, -8.95, 42.51], [2.1, -12.41, 42.51], [-5.67, -7.33, 42.51], [-0.11, -10.58, 42.51], [-1.89, -12.41, 40.49], [1.1, -8.96, 40.49], [-4.67, -10.78, 40.49], [-1.11, -7.12, 40.49], [-2.89, -8.95, 38.48], [2.1, -12.41, 38.48], [-5.67, -7.33, 38.48], [-0.11, -10.58, 38.48], [-1.87, -12.39, 36.39], [1.05, -8.91, 36.59], [-4.66, -10.77, 36.54], [-1.1, -7.19, 36.59], [-2.92, -8.96, 34.42], [2.22, -12.25, 34.23], [-5.69, -7.33, 34.35], [-0.1, -10.49, 34.29], [-1.87, -12.42, 32.16], [0.95, -8.77, 32.65], [-4.6, -10.78, 32.51], [-1.1, -7.15, 32.59], [-3.89, -5.51, 48.73], [-0.87, -2.08, 48.34], [-6.71, -3.86, 48.48], [-3.07, -0.23, 48.49], [-4.88, -2.05, 46.58], [0.09, -5.53, 46.77], [-7.66, -0.48, 46.67], [-2.1, -3.63, 46.66], [-3.89, -5.5, 44.57], [-0.88, -2.06, 44.39], [-6.67, -3.83, 44.42], [-3.1, -0.25, 44.43], [-4.89, -2.04, 42.51], [0.1, -5.5, 42.51], [-7.66, -0.42, 42.51], [-2.11, -3.67, 42.51], [-3.89, -5.5, 40.49], [-0.89, -2.05, 40.49], [-6.67, -3.87, 40.49], [-3.1, -0.21, 40.49], [-4.89, -2.04, 38.48], [0.1, -5.5, 38.48], [-7.66, -0.42, 38.48], [-2.11, -3.67, 38.48], [-3.86, -5.5, 36.4], [-0.96, -1.98, 36.59], [-6.65, -3.88, 36.53], [-3.09, -0.28, 36.58], [-4.89, -2.02, 34.42], [0.19, -5.34, 34.3], [-7.65, -0.41, 34.35], [-2.1, -3.57, 34.32], [-3.86, -5.44, 32.24], [-0.98, -1.9, 32.66], [-6.63, -3.87, 32.57], [-3.02, -0.25, 32.56]], "largest_force_eV_per_A": 0.028}, "notes_on_the_results": {"warnings": ["The comparison with measurements had no search of the whole zone, and took every spin–orbit shift from r²SCAN, so it doesn't test how the edges of KBiS₂ are found here."]}, "run_times": ["structure search with the learned potential PET-MAD and D3 (168 atoms): 279 s on 16 vCPUs (AMD EPYC).", "r²SCAN+rVV10 potentials and edges of a bulk crystal in our DFT code, 2 runs (4 to 6 atoms): 5 s each on 16 vCPUs (AMD EPYC).", "HSE06 band edges of a bulk crystal in our DFT code, 2 runs (4 to 6 atoms): 7 to 9 s each on 16 vCPUs (AMD EPYC).", "r²SCAN+rVV10 relaxation of a slab in our DFT code, 3 runs (72 to 168 atoms): 39 to 353 s each on 16 vCPUs (AMD EPYC, Intel Xeon).", "r²SCAN+rVV10 single point of a slab in our DFT code, 3 runs (72 to 168 atoms): 47 to 404 s each on 16 vCPUs (AMD EPYC, Intel Xeon).", "HSE06 band edges of CdBr₂, at listed points and over the zone, in our DFT code (6 atoms): 14 s on 16 vCPUs (AMD EPYC).", "HSE06 band edges of KBiS₂, at listed points and over the zone, in our DFT code (4 atoms): 15 s on 16 vCPUs (AMD EPYC).", "HSE06 band edges of KBiS₂ over the zone, without and with spin–orbit coupling, each started from r²SCAN, in our DFT code (4 atoms): 42 s on 16 vCPUs (Intel Xeon)."]}